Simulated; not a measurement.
{"series": "The size of P on a site of Al in crystals with a gap, at the charge +2", "what_changes": "the host", "about": "These values are gathered from the members' own records, and the series may have further members that aren't given here. A pair of members is compared in the methods that have both. The methods disagree on it if two put it in opposite orders, each by more than any stated margin, and it's otherwise too close to tell if one is within that margin. Signs are counted likewise. A percentage is null where the mean size is within the margin. Agreement between methods doesn't show that they're right.", "quantities": [{"quantity": "the relaxation volume with the Fermi level tied to the conduction band's edge, in Å³", "methods_and_checks": ["Plane-wave PAW DFT, from supercells' stresses, with each method on its own lattice. Against measurements, and as a share of their mean size, HSE06 missed the volumes of 12 dopants in Si, Ge, GaAs and diamond by 20% on average, the pressure shifts of 16 levels in Si, Ge, GaAs and InP by 19%, and the traceless dipoles of 6 defects in Si and diamond by 26%, with every clear sign right. Most of those levels' shifts are largely the band's own. No other host was checked, and so no oxide or nitride."], "members": [{"member": "wurtzite AlN", "HSE06": 9.7, "DD-r²SCAN": 9.7, "r²SCAN": 9.6}, {"member": "α-Al2O3", "HSE06": 14.4, "DD-r²SCAN": 13.9, "r²SCAN": 14.3}], "agreement": {"margin": 0.7, "all methods": {"on_each_member's_sign": {"agree": 2, "disagree": 0}, "on_each_pair's_order": {"agree": 1, "disagree": 0}}, "DD-r²SCAN against HSE06": {"on_each_member's_sign": {"agree": 2, "disagree": 0}, "on_each_pair's_order": {"agree": 1, "disagree": 0}, "mean_difference": -0.25, "mean_absolute_difference_as_percent_of_the_mean_size": 2.1, "mean_absolute_difference_in_changes_between_members_as_percent_of_their_mean_size": 10.6}, "r²SCAN against HSE06": {"on_each_member's_sign": {"agree": 2, "disagree": 0}, "on_each_pair's_order": {"agree": 1, "disagree": 0}, "mean_difference": -0.1, "mean_absolute_difference_as_percent_of_the_mean_size": 0.8, "mean_absolute_difference_in_changes_between_members_as_percent_of_their_mean_size": 0.0}}}]}